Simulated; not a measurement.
{"subject": "Diffusion of Zn along the Σ3 (111)[1-10] symmetric tilt boundary of Mo (bcc)", "series": ["Solutes and the host's own atoms diffusing along the Σ3 (111)[1-10] symmetric tilt boundary of Mo (bcc), in which the moving element changes", "Diffusion of Zn along grain boundaries of Mo (bcc), in which the boundary changes", "Diffusion of Zn along the Σ3 (111)[1-10] symmetric tilt boundary of metals, in which the host changes"], "method": "Plane-wave PAW r²SCAN, at a cutoff of 450 eV, with no spin–orbit coupling, zero-point energy, tunnelling or entropy. The periodic cell has 120 sites and one defect, 8.9 Å from its images. Its size is fixed, as are the atoms at its second boundary, 13.9 Å away. The perfect crystal's cell has 128 sites, and meshes that are about as dense. A learned potential proposed the defect's forms and the hops between them, some of several atoms at once, within about 4.5 Å of the boundary. An optimiser of ours then relaxed on r²SCAN's forces the forms that might be lowest, and the forms and saddles of the lowest routes, aiming at 0.03 eV/Å, on 6 k-points and with a Gaussian smearing of 0.25 eV. Those runs had no spin. It passed by those of the host's hops that the potential, corrected by the case's DFT results, put about 0.3 eV or more under their route's top. Hops in which atoms pass from site to site in a ring round the cell were left out. Each relaxed hop was traced from end to end, in steps that move no atom by more than about 1 Å, so a short one may have no points but its ends and its top. No frequencies were calculated. Each energy is a single point on 30 k-points, with a search for lower electronic states, extrapolated from a smearing of 0.15 eV. There the program solves a few k-points and interpolates to the rest, and the search's trials take a coarser mesh. The other methods are such single points on r²SCAN's deciding structures, on 30 k-points, scaled to their own volume of Mo: PBEsol (300 eV, lengths × 0.9932) and RPBE (300 eV, lengths × 1.008). Lengths, charges and moments are r²SCAN's. A route is a chain of hops that carries Zn on without end, at least partly along the named direction, and its migration barrier is its highest point over that defect's lowest form. A guest and its vacancy or extra atom travel together, within about half the cell's width, so routes on which they part are left out. Each activation energy counts from the lowest state in its own cell, so where the boundary binds the mover it can have a higher one than the crystal and still carry more. An activation energy adds the cost of forming that defect from the lowest state of Zn in the same cell, with the host's atoms taken from or given to the perfect crystal.", "known_errors": "In random cases without a gap, a second search, twice as hard and on another potential, changed the easiest direction's value by 0.03 eV on average (2% of the mean value), and by over 0.1 eV in 4 of 32, and the other direction's by 0.02 eV on average (1% of the mean value), and by over 0.1 eV in 3 of 32. In tests, mostly of metals' grain boundaries, a new search in a cell of about twice the area changed the easiest direction's value by 0.15 eV on average (8% of the mean value), and by over 0.1 eV in 7 of 12, and the other direction's by 0.13 eV on average (6% of the mean value), and by over 0.1 eV in 3 of 11. One ordered boundary or interface at 0 K isn't a real one, which is more disordered and has many routes.", "lab_check": "This sort missed its lab check, of activation energies in metals. Differences between guests in one metal were off by 0.41 eV, or 148% of their measured size. Differences between metals' self-diffusion were off by 0.50 eV, or 54% of their measured size. Most guests' measurements are of the triple product, which includes segregation, and were compared with the route's top over the guest in the perfect crystal. The median of three of our higher-energy boundaries stood for a polycrystal. Each was taken in its easiest direction, though a real polycrystal needs the harder ones too.", "clean_boundary": {"method": "r²SCAN", "crystal": "bcc", "sigma": 3, "disorientation_deg": 60.0, "energy_J_m2": 2.026, "excess_volume_A": 0.26, "work_of_separation_J_m2": 4.41, "roomiest_hole_radius_A": 2.1, "roomiest_hole_radius_in_the_bulk_A": 1.76, "repeat_in_coincidence_cells": 1, "found_by": "A search of 2,861 trials on interatomic potentials, ranked by the learned PET-MAD, varied the grains' slide, the boundary's number of atoms and its repeat, at the crystal's composition. r²SCAN relaxed the lowest candidates, and this is the lowest of those that ended soundly, or the simplest that ties with it. Another form lies within 3% of its energy."}, "in_the_perfect_crystal": [{"defect": "Zn on a site", "searched": {"PET-MAD": {"starts": 5, "forms": 1}, "r²SCAN": {"forms": 1}}, "forms": [{"form": "A", "Zn": {"neighbours_A": {"Mo": [2.76, 2.76, 2.76, 2.76, 2.76, 2.76, 2.76, 2.76, 3.11, 3.11, 3.11, 3.11, 3.11, 3.11]}, "next_atom_beyond_those_A": 4.46, "Voronoi_volume_A3": 15.9, "from_the_nearest_Mo_site_A": 0.0, "Bader_charge_e": -0.15}, "over_the_lowest_form_eV": {"r²SCAN": 0.0}}], "lowest_form_over_the_lowest_state_of_Zn_here_eV": {"r²SCAN": 0.0, "PBEsol": 0.0, "RPBE": 0.0}}, {"defect": "Zn in place of Mo, with one Mo vacancy", "searched": {"PET-MAD": {"starts": 25, "forms": 5, "paths": 11}, "r²SCAN": {"forms": 3, "paths": 3}}, "forms": [{"form": "A", "Zn": {"neighbours_A": {"Mo": [2.72, 2.72, 2.72, 2.78, 2.79, 2.79, 2.9, 3.01, 3.01, 3.01, 3.2, 3.21, 3.21]}, "next_atom_beyond_those_A": 4.3, "Voronoi_volume_A3": 17.6, "from_the_nearest_Mo_site_A": 0.16, "Bader_charge_e": -0.15}, "emptiest_Mo_site_before_it_was_emptied": {"neighbours_A": {"Mo": [2.73, 2.73, 2.73, 2.73, 2.73, 2.73, 2.73, 2.73, 3.15, 3.15, 3.15, 3.15, 3.15, 3.15]}, "next_atom_beyond_those_A": 4.46, "Voronoi_volume_A3": 15.6}, "nearest_atom_to_that_site_now_A": 2.57, "Zn_to_that_A": 2.57, "over_the_lowest_form_eV": {"r²SCAN": 0.0}}, {"form": "B", "Zn": {"neighbours_A": {"Mo": [2.75, 2.75, 2.75, 2.75, 2.76, 2.76, 2.76, 2.76, 3.1, 3.1, 3.1, 3.1, 3.12]}, "next_atom_beyond_those_A": 4.43, "Voronoi_volume_A3": 16.2, "from_the_nearest_Mo_site_A": 0.01, "Bader_charge_e": -0.24}, "emptiest_Mo_site_before_it_was_emptied": {"neighbours_A": {"Mo": [2.73, 2.73, 2.73, 2.73, 2.73, 2.73, 2.73, 2.73, 3.15, 3.15, 3.15, 3.15, 3.15, 3.15]}, "next_atom_beyond_those_A": 4.46, "Voronoi_volume_A3": 15.6}, "nearest_atom_to_that_site_now_A": 2.71, "Zn_to_that_A": 3.14, "over_the_lowest_form_eV": {"r²SCAN": 0.38}}], "lowest_form_over_the_lowest_state_of_Zn_here_eV": {"r²SCAN": 2.88, "PBEsol": 2.82, "RPBE": 2.58}, "main_hops": [{"hop": 1, "between_forms": ["A", "A"], "atoms_that_move_A": [["Zn", 2.4]], "Zn_at_the_top": {"neighbours_A": {"Mo": [2.65, 2.65, 2.65, 2.65, 2.65, 2.65]}, "next_atom_beyond_those_A": 3.39, "Voronoi_volume_A3": 19.3, "Bader_charge_e": -0.09}, "top_over_its_two_ends_eV": {"r²SCAN": [0.5, 0.5]}, "top_over_the_lowest_form_eV": {"r²SCAN": 0.5}}, {"hop": 2, "between_forms": ["A", "B"], "atoms_that_move_A": [["Mo", 2.68]], "Mo_at_the_top": {"neighbours_A": {"Mo": [2.63, 2.63, 2.67, 2.69, 2.7], "Zn": [2.68]}, "next_atom_beyond_those_A": 3.25, "Voronoi_volume_A3": 19.2, "Bader_charge_e": 0.14}, "top_over_its_two_ends_eV": {"r²SCAN": [1.48, 1.1]}, "top_over_the_lowest_form_eV": {"r²SCAN": 1.48}}], "lowest_route_in_any_direction": {"hops_in_a_repeat": 5, "repeat_A": 2.74, "highest_hop": 2, "migration_barrier_eV": {"r²SCAN": 1.48, "PBEsol": 1.36, "RPBE": 1.33}}}, {"defect": "Zn as an interstitial, or on a site beside an interstitial Mo atom", "not_calculated": "The learned potential put this defect's forms, and any routes that it found, over 1 eV above another's."}], "at_the_boundary": [{"defect": "Zn on a site", "searched": {"PET-MAD": {"starts": 25, "forms": 9}, "r²SCAN": {"forms": 3}}, "forms": [{"form": "A", "Zn": {"height_A": 1.35, "neighbours_A": {"Mo": [2.46, 2.51, 2.64, 2.65, 2.65, 2.8, 2.91, 2.91, 2.91, 2.93, 3.01]}, "next_atom_beyond_those_A": 4.04, "Voronoi_volume_A3": 15.1, "from_the_nearest_Mo_site_A": 0.15, "Bader_charge_e": -0.47}, "over_the_lowest_form_eV": {"r²SCAN": 0.0}}], "lowest_form_over_the_lowest_state_of_Zn_here_eV": {"r²SCAN": 0.0, "PBEsol": 0.0, "RPBE": 0.0}}, {"defect": "Zn in place of Mo, with one Mo vacancy", "searched": {"PET-MAD": {"starts": 261, "forms": 253, "paths": 483}, "r²SCAN": {"forms": 32, "paths": 14, "further_tops_looked_at": 27}}, "forms": [{"form": "A", "Zn": {"height_A": 1.4, "neighbours_A": {"Mo": [2.46, 2.48, 2.67, 2.68, 2.69, 2.82, 2.83, 2.87, 2.92, 2.94, 3.0]}, "next_atom_beyond_those_A": 4.01, "Voronoi_volume_A3": 15.0, "from_the_nearest_Mo_site_A": 0.29, "Bader_charge_e": -0.46}, "emptiest_Mo_site_before_it_was_emptied": {"height_A": 1.21, "neighbours_A": {"Mo": [2.44, 2.57, 2.66, 2.67, 2.67, 2.73, 2.87, 2.95, 3.05, 3.05, 3.05]}, "next_atom_beyond_those_A": 3.91, "Voronoi_volume_A3": 15.4}, "nearest_atom_to_that_site_now_A": 2.12, "Zn_to_that_A": 4.4, "host_atoms_well_off_their_sites": 3, "over_the_lowest_form_eV": {"r²SCAN": 0.0}}, {"form": "B", "Zn": {"height_A": 1.35, "neighbours_A": {"Mo": [2.45, 2.48, 2.67, 2.68, 2.69, 2.81, 2.83, 2.87, 2.92, 2.94, 3.0]}, "next_atom_beyond_those_A": 4.01, "Voronoi_volume_A3": 15.0, "from_the_nearest_Mo_site_A": 0.16, "Bader_charge_e": -0.46}, "emptiest_Mo_site_before_it_was_emptied": {"height_A": 1.22, "neighbours_A": {"Mo": [2.44, 2.57, 2.66, 2.67, 2.67, 2.74, 2.83, 2.96, 3.05, 3.05, 3.05]}, "next_atom_beyond_those_A": 3.89, "Voronoi_volume_A3": 15.4}, "nearest_atom_to_that_site_now_A": 2.03, "Zn_to_that_A": 4.42, "host_atoms_well_off_their_sites": 1, "over_the_lowest_form_eV": {"r²SCAN": 0.07}}, {"form": "C", "Zn": {"height_A": 1.34, "neighbours_A": {"Mo": [2.46, 2.48, 2.67, 2.68, 2.69, 2.81, 2.82, 2.89, 2.92, 2.94, 2.99]}, "next_atom_beyond_those_A": 4.02, "Voronoi_volume_A3": 15.0, "from_the_nearest_Mo_site_A": 0.16, "Bader_charge_e": -0.46}, "emptiest_Mo_site_before_it_was_emptied": {"height_A": 1.21, "neighbours_A": {"Mo": [2.44, 2.57, 2.66, 2.67, 2.67, 2.73, 2.87, 2.95, 3.05, 3.05, 3.05]}, "next_atom_beyond_those_A": 3.91, "Voronoi_volume_A3": 15.4}, "nearest_atom_to_that_site_now_A": 2.03, "Zn_to_that_A": 4.4, "host_atoms_well_off_their_sites": 1, "over_the_lowest_form_eV": {"r²SCAN": 0.09}}, {"form": "D", "Zn": {"height_A": 1.38, "neighbours_A": {"Mo": [2.46, 2.46, 2.7, 2.72, 2.72, 2.78, 2.82, 2.83, 2.89, 2.97, 2.99]}, "next_atom_beyond_those_A": 3.98, "Voronoi_volume_A3": 15.0, "from_the_nearest_Mo_site_A": 0.19, "Bader_charge_e": -0.47}, "emptiest_Mo_site_before_it_was_emptied": {"height_A": 1.22, "neighbours_A": {"Mo": [2.44, 2.57, 2.66, 2.67, 2.67, 2.74, 2.83, 2.96, 3.05, 3.05, 3.05]}, "next_atom_beyond_those_A": 3.89, "Voronoi_volume_A3": 15.4}, "nearest_atom_to_that_site_now_A": 2.0, "Zn_to_that_A": 4.36, "over_the_lowest_form_eV": {"r²SCAN": 0.26}}, {"form": "E", "Zn": {"height_A": 1.24, "neighbours_A": {"Mo": [2.71, 2.73, 2.77, 2.78, 2.79, 2.83, 2.96, 3.01, 3.12, 3.31, 3.34]}, "next_atom_beyond_those_A": 3.5, "Voronoi_volume_A3": 18.5, "from_the_nearest_Mo_site_A": 0.99, "Bader_charge_e": -0.12}, "emptiest_Mo_site_before_it_was_emptied": {"height_A": 1.22, "neighbours_A": {"Mo": [2.44, 2.57, 2.66, 2.67, 2.67, 2.74, 2.83, 2.96, 3.05, 3.05, 3.05]}, "next_atom_beyond_those_A": 3.89, "Voronoi_volume_A3": 15.4}, "nearest_atom_to_that_site_now_A": 1.84, "Zn_to_that_A": 1.84, "host_atoms_well_off_their_sites": 3, "over_the_lowest_form_eV": {"r²SCAN": 0.59}}, {"form": "F", "Zn": {"height_A": 1.49, "neighbours_A": {"Mo": [2.7, 2.73, 2.77, 2.77, 2.78, 2.83, 2.94, 3.01, 3.14, 3.29, 3.36]}, "next_atom_beyond_those_A": 3.51, "Voronoi_volume_A3": 18.5, "from_the_nearest_Mo_site_A": 0.66, "Bader_charge_e": -0.12}, "emptiest_Mo_site_before_it_was_emptied": {"height_A": 1.22, "neighbours_A": {"Mo": [2.44, 2.57, 2.66, 2.67, 2.67, 2.74, 2.83, 2.96, 3.05, 3.05, 3.05]}, "next_atom_beyond_those_A": 3.89, "Voronoi_volume_A3": 15.4}, "nearest_atom_to_that_site_now_A": 1.96, "Zn_to_that_A": 2.09, "over_the_lowest_form_eV": {"r²SCAN": 0.74}}, {"form": "G", "Zn": {"height_A": 0.93, "neighbours_A": {"Mo": [2.69, 2.7, 2.71, 2.8, 2.8, 2.8, 2.84, 2.98, 3.08, 3.19, 3.19, 3.2, 3.29]}, "next_atom_beyond_those_A": 3.74, "Voronoi_volume_A3": 17.3, "from_the_nearest_Mo_site_A": 1.02, "Bader_charge_e": -0.09}, "emptiest_Mo_site_before_it_was_emptied": {"height_A": 1.22, "neighbours_A": {"Mo": [2.44, 2.57, 2.66, 2.67, 2.67, 2.74, 2.83, 2.96, 3.05, 3.05, 3.05]}, "next_atom_beyond_those_A": 3.89, "Voronoi_volume_A3": 15.4}, "nearest_atom_to_that_site_now_A": 2.21, "Zn_to_that_A": 4.93, "host_atoms_well_off_their_sites": 3, "over_the_lowest_form_eV": {"r²SCAN": 0.78}}], "lowest_form_over_the_lowest_state_of_Zn_here_eV": {"r²SCAN": 0.65, "PBEsol": 0.66, "RPBE": 0.61}, "main_hops": [{"hop": 1, "between_forms": ["E", "D"], "atoms_that_move_A": [["Mo", 2.12], ["Zn", 1.9], ["Mo", 0.83]], "Zn_at_the_top": {"height_A": 1.33, "neighbours_A": {"Mo": [2.66, 2.67, 2.67, 2.68, 2.7, 2.7, 2.75, 2.93, 3.14, 3.25, 3.35, 3.42]}, "next_atom_beyond_those_A": 4.1, "Voronoi_volume_A3": 16.7, "Bader_charge_e": -0.26}, "top_over_its_two_ends_eV": {"r²SCAN": [0.39, 0.71]}, "top_over_the_lowest_form_eV": {"r²SCAN": 0.97}}, {"hop": 2, "between_forms": ["one that isn't listed", "E"], "atoms_that_move_A": [["Mo", 1.6], ["Mo", 1.05], ["Mo", 0.88]], "Mo_at_the_top": {"height_A": 1.38, "neighbours_A": {"Mo": [2.6, 2.63, 2.72, 2.74, 2.74, 2.74, 2.87, 2.87, 3.3, 3.34, 3.35], "Zn": [3.16]}, "next_atom_beyond_those_A": 4.08, "Voronoi_volume_A3": 17.0, "Bader_charge_e": 0.01}, "top_over_the_lowest_form_eV": {"r²SCAN": 1.43}}, {"hop": 3, "between_forms": ["G", "one that isn't listed"], "atoms_that_move_A": [["Mo", 1.47], ["Mo", 0.86], ["Mo", 0.86]], "Mo_at_the_top": {"height_A": 1.39, "neighbours_A": {"Mo": [2.62, 2.63, 2.7, 2.72, 2.73, 2.74, 2.97, 2.99, 3.31, 3.34, 3.39, 3.4]}, "next_atom_beyond_those_A": 3.97, "Voronoi_volume_A3": 17.8, "Bader_charge_e": 0.05}, "top_over_the_lowest_form_eV": {"r²SCAN": 1.52}}, {"hop": 4, "between_forms": ["G", "F"], "atoms_that_move_A": [["Mo", 2.39], ["Mo", 2.24], ["Zn", 0.93], ["Mo", 0.9]], "Zn_at_the_top": {"height_A": 1.29, "neighbours_A": {"Mo": [2.71, 2.73, 2.78, 2.8, 2.87, 2.89, 2.91, 2.94, 2.97, 3.21, 3.36, 3.4]}, "next_atom_beyond_those_A": 3.43, "Voronoi_volume_A3": 17.8, "Bader_charge_e": -0.04}, "top_over_its_two_ends_eV": {"r²SCAN": [0.75, 0.79]}, "top_over_the_lowest_form_eV": {"r²SCAN": 1.53}}], "lowest_route_along_[1-10]": {"hops_in_a_repeat": 11, "repeat_A": {"[1-10]": 2.23, "[11-2]": 3.86}, "highest_hop": 4, "migration_barrier_eV": {"r²SCAN": 1.53, "PBEsol": 1.36, "RPBE": 1.2}}, "lowest_route_along_[11-2]": {"hops_in_a_repeat": 11, "repeat_A": {"[1-10]": 2.23, "[11-2]": 3.86}, "highest_hop": 4, "migration_barrier_eV": {"r²SCAN": 1.53, "PBEsol": 1.36, "RPBE": 1.2}}}, {"defect": "Zn as an interstitial, or on a site beside an interstitial Mo atom", "searched": {"PET-MAD": {"starts": 212, "forms": 80, "paths": 919}, "r²SCAN": {"forms": 5, "paths": 5, "further_tops_looked_at": 13}}, "forms": [{"form": "A", "Zn": {"height_A": 2.7, "neighbours_A": {"Mo": [2.33, 2.34, 2.64, 2.64, 2.65, 2.79, 2.8, 2.83, 2.84, 2.9, 2.91]}, "next_atom_beyond_those_A": 3.85, "Voronoi_volume_A3": 13.8, "from_the_nearest_Mo_site_A": 0.8, "Bader_charge_e": -0.44}, "Mo_atom_farthest_off_a_site": {"height_A": 0.37, "neighbours_A": {"Zn": [2.33], "Mo": [2.48, 2.66, 2.66, 2.67, 2.77, 2.79, 2.79, 3.01, 3.02, 3.02]}, "next_atom_beyond_those_A": 3.44, "Voronoi_volume_A3": 14.5, "from_the_nearest_Mo_site_A": 1.55}, "Zn_to_that_A": 2.33, "host_atoms_well_off_their_sites": 4, "over_the_lowest_form_eV": {"r²SCAN": 0.0}}, {"form": "B", "Zn": {"height_A": 0.01, "neighbours_A": {"Mo": [2.34, 2.34, 2.64, 2.64, 2.65, 2.79, 2.8, 2.83, 2.85, 2.9, 2.91]}, "next_atom_beyond_those_A": 3.85, "Voronoi_volume_A3": 13.8, "from_the_nearest_Mo_site_A": 1.92, "Bader_charge_e": -0.43}, "over_the_lowest_form_eV": {"r²SCAN": 0.22}}, {"form": "C", "Zn": {"height_A": 2.71, "neighbours_A": {"Mo": [2.66, 2.69, 2.69, 2.89, 2.91, 2.93, 2.95, 3.05, 3.05, 3.08, 3.09, 3.22, 3.22]}, "next_atom_beyond_those_A": 3.67, "Voronoi_volume_A3": 17.7, "from_the_nearest_Mo_site_A": 0.32, "Bader_charge_e": -0.13}, "Mo_atom_farthest_off_a_site": {"height_A": 0.38, "neighbours_A": {"Mo": [2.32, 2.51, 2.64, 2.67, 2.7, 2.74, 2.81, 2.89, 2.99, 3.01]}, "next_atom_beyond_those_A": 3.05, "Voronoi_volume_A3": 14.6, "from_the_nearest_Mo_site_A": 1.56}, "Zn_to_that_A": 3.72, "host_atoms_well_off_their_sites": 4, "over_the_lowest_form_eV": {"r²SCAN": 0.74}}, {"form": "D", "Zn": {"height_A": 2.65, "neighbours_A": {"Mo": [2.65, 2.66, 2.72, 2.87, 2.93, 2.95, 2.97, 3.03, 3.09, 3.11, 3.12, 3.15, 3.18]}, "next_atom_beyond_those_A": 3.58, "Voronoi_volume_A3": 17.7, "from_the_nearest_Mo_site_A": 0.45, "Bader_charge_e": -0.13}, "Mo_atom_farthest_off_a_site": {"height_A": 0.41, "neighbours_A": {"Mo": [2.33, 2.53, 2.67, 2.67, 2.71, 2.75, 2.8, 2.83, 3.01, 3.04, 3.05]}, "next_atom_beyond_those_A": 3.43, "Voronoi_volume_A3": 14.8, "from_the_nearest_Mo_site_A": 1.51}, "Zn_to_that_A": 3.58, "host_atoms_well_off_their_sites": 5, "over_the_lowest_form_eV": {"r²SCAN": 0.76}}], "lowest_form_over_the_lowest_state_of_Zn_here_eV": {"r²SCAN": 0.27, "PBEsol": 0.31, "RPBE": 0.32}, "main_hops": [{"hop": 1, "between_forms": ["A", "C"], "atoms_that_move_A": [["Zn", 2.45], ["Mo", 2.35]], "Zn_at_the_top": {"height_A": 2.76, "neighbours_A": {"Mo": [2.47, 2.54, 2.59, 2.61, 2.64, 2.73, 2.74, 2.91, 3.08]}, "next_atom_beyond_those_A": 3.56, "Voronoi_volume_A3": 16.4, "Bader_charge_e": -0.3}, "top_over_its_two_ends_eV": {"r²SCAN": [1.59, 0.85]}, "top_over_the_lowest_form_eV": {"r²SCAN": 1.59}}, {"hop": 2, "between_forms": ["C", "A"], "atoms_that_move_A": [["Zn", 2.44], ["Mo", 2.36]], "Zn_at_the_top": {"height_A": 2.65, "neighbours_A": {"Mo": [2.47, 2.53, 2.59, 2.61, 2.64, 2.73, 2.74, 2.93, 3.07]}, "next_atom_beyond_those_A": 3.55, "Voronoi_volume_A3": 16.4, "Bader_charge_e": -0.3}, "top_over_its_two_ends_eV": {"r²SCAN": [0.85, 1.59]}, "top_over_the_lowest_form_eV": {"r²SCAN": 1.59}}], "lowest_route_along_[1-10]": {"hops_in_a_repeat": 2, "repeat_A": {"[1-10]": 2.23, "[11-2]": 3.86}, "highest_hop": 2, "migration_barrier_eV": {"r²SCAN": 1.59, "PBEsol": 1.6, "RPBE": 1.4}}, "lowest_route_along_[11-2]": {"hops_in_a_repeat": 2, "repeat_A": {"[1-10]": 2.23, "[11-2]": 3.86}, "highest_hop": 2, "migration_barrier_eV": {"r²SCAN": 1.59, "PBEsol": 1.6, "RPBE": 1.4}}}], "result": {"in the perfect crystal": {"carried_in_r²SCAN_by": "Zn in place of Mo, with one Mo vacancy", "activation_energy_eV": {"r²SCAN": 4.35, "PBEsol": 4.18, "RPBE": 3.92}}, "along [1-10]": {"carried_in_r²SCAN_by": "Zn as an interstitial, or on a site beside an interstitial Mo atom", "activation_energy_eV": {"r²SCAN": 1.86, "PBEsol": 1.91, "RPBE": 1.72}}, "along [11-2]": {"carried_in_r²SCAN_by": "Zn as an interstitial, or on a site beside an interstitial Mo atom", "activation_energy_eV": {"r²SCAN": 1.86, "PBEsol": 1.91, "RPBE": 1.72}}, "segregation_energy_eV_negative_if_bound": {"r²SCAN": -0.61, "PBEsol": -0.51, "RPBE": -0.45}, "easiest_top_over_the_lowest_state_in_the_perfect_crystal_eV": {"r²SCAN": 1.25, "PBEsol": 1.4, "RPBE": 1.26}, "easiest_direction_less_the_perfect_crystal_eV": {"r²SCAN": -2.5, "PBEsol": -2.27, "RPBE": -2.2}, "agreement": "The methods agree on the sign. In r²SCAN, PBEsol and RPBE the activation energy is lower along the boundary. They span 0.30 eV, or 12% of the largest.", "with_the_segregation_energy_counted": {"about": "That difference plus the segregation energy is the change in the activation energy of the flux of Zn, while it's dilute and in equilibrium with the perfect crystal. A strongly bound one soon fills its sites, and then gains less.", "easiest_direction_less_the_perfect_crystal_eV": {"r²SCAN": -3.1, "PBEsol": -2.78, "RPBE": -2.65}, "agreement": "The methods agree on the sign. In r²SCAN, PBEsol and RPBE that flux has a lower activation energy along the boundary. They span 0.45 eV, or 15% of the largest."}, "log10_rates": {"about": "The common logarithm of (kT/h) exp(−E/kT), per second, with that activation energy as E. The prefactor is assumed, and entropies and correlation are left out, so it may be off by a few powers of ten.", "at_100_C": {"easiest direction": {"r²SCAN": -12.2, "PBEsol": -12.9, "RPBE": -10.3, "spread": 2.6}, "perfect crystal": {"r²SCAN": -45.9, "PBEsol": -43.6, "RPBE": -40.1, "spread": 5.8}}, "at_400_C": {"easiest direction": {"r²SCAN": -0.8, "PBEsol": -1.2, "RPBE": 0.3, "spread": 1.5}, "perfect crystal": {"r²SCAN": -19.4, "PBEsol": -18.1, "RPBE": -16.2, "spread": 3.2}}}}, "structures": {"of": "Zn as an interstitial, or on a site beside an interstitial Mo atom, at the boundary, relaxed in r²SCAN", "cell_A": [[8.9117, 0.0, 0.0], [4.4559, 7.7178, 0.0], [0.0, 0.0, 27.8113]], "boundary_at_z_A": 13.91, "symbols": "Mo Mo Mo Mo Mo Mo Mo Mo Mo Mo Mo Mo Mo Mo Mo Mo Mo Mo Mo Mo Mo Mo Mo Mo Mo Mo Mo Mo Mo Mo Mo Mo Mo Mo Mo Mo Mo Mo Mo Mo Mo Mo Mo Mo Mo Mo Mo Mo Mo Mo Mo Mo Mo Mo Mo Mo Mo Mo Mo Mo Mo Mo Mo Mo Mo Mo Mo Mo Mo Mo Mo Mo Mo Mo Mo Mo Mo Mo Mo Mo Mo Mo Mo Mo Mo Mo Mo Mo Mo Mo Mo Mo Mo Mo Mo Mo Mo Mo Mo Mo Mo Mo Mo Mo Mo Mo Mo Mo Mo Mo Mo Mo Mo Mo Mo Mo Mo Mo Mo Mo Zn", "lowest_form_A": [[3.34, 1.93, 0.01], [1.06, 0.78, 1.22], [5.52, 3.34, 1.92], [5.62, 3.09, 25.91], [1.17, 0.51, 26.6], [5.57, 5.79, 0.01], [3.29, 4.64, 1.22], [7.74, 7.2, 1.92], [7.85, 6.95, 25.91], [3.4, 4.37, 26.6], [7.8, 1.93, 0.01], [5.51, 0.78, 1.22], [9.97, 3.34, 1.92], [10.08, 3.09, 25.91], [5.63, 0.51, 26.6], [10.03, 5.79, 0.01], [7.74, 4.64, 1.22], [12.2, 7.2, 1.92], [12.31, 6.95, 25.91], [7.85, 4.37, 26.6], [3.29, 2.06, 2.84], [1.06, 0.76, 3.77], [5.51, 3.34, 4.65], [3.29, 2.05, 5.56], [1.07, 0.76, 6.49], [5.5, 3.31, 7.35], [3.3, 2.03, 8.34], [1.07, 0.74, 9.24], [5.54, 3.32, 9.96], [1.14, 0.57, 13.17], [5.61, 3.15, 12.44], [3.37, 1.86, 14.08], [5.58, 3.12, 15.06], [1.16, 0.56, 15.92], [3.38, 1.84, 16.85], [5.6, 3.12, 17.76], [1.16, 0.54, 18.66], [3.38, 1.83, 19.56], [5.61, 3.11, 20.46], [1.16, 0.53, 21.36], [3.39, 1.81, 22.27], [5.62, 3.1, 23.17], [1.16, 0.52, 24.05], [3.4, 1.8, 24.98], [5.51, 5.92, 2.84], [3.29, 4.62, 3.77], [7.75, 7.21, 4.65], [5.51, 5.91, 5.56], [3.29, 4.61, 6.48], [7.75, 7.22, 7.36], [5.51, 5.91, 8.27], [3.3, 4.6, 9.24], [7.76, 7.15, 9.98], [5.5, 5.84, 11.19], [3.37, 4.44, 13.16], [7.82, 7.0, 12.47], [5.58, 5.72, 14.14], [7.83, 7.02, 15.06], [3.38, 4.41, 15.92], [5.6, 5.7, 16.85], [7.84, 6.99, 17.76], [3.38, 4.4, 18.66], [5.61, 5.69, 19.56], [7.84, 6.97, 20.46], [3.39, 4.39, 21.36], [5.62, 5.67, 22.27], [7.85, 6.95, 23.17], [3.39, 4.39, 24.05], [5.62, 5.66, 24.98], [7.74, 2.06, 2.84], [5.52, 0.76, 3.77], [9.98, 3.34, 4.65], [7.75, 2.04, 5.56], [5.52, 0.76, 6.49], [10.01, 3.31, 7.35], [7.75, 2.01, 8.28], [5.53, 0.74, 9.25], [9.98, 3.32, 9.94], [7.79, 1.87, 11.23], [5.6, 0.57, 13.18], [10.04, 3.16, 12.42], [7.83, 1.83, 14.14], [10.09, 3.12, 15.06], [5.6, 0.56, 15.92], [7.84, 1.83, 16.85], [10.07, 3.12, 17.76], [5.61, 0.54, 18.66], [7.84, 1.82, 19.56], [10.07, 3.11, 20.46], [5.62, 0.53, 21.36], [7.85, 1.81, 22.27], [10.08, 3.1, 23.17], [5.62, 0.52, 24.05], [7.85, 1.8, 24.98], [9.97, 5.92, 2.84], [7.75, 4.62, 3.76], [12.2, 7.2, 4.66], [9.98, 5.91, 5.56], [7.75, 4.62, 6.39], [12.21, 7.18, 7.38], [10.0, 5.91, 8.27], [7.75, 4.62, 8.87], [12.22, 7.16, 9.97], [10.07, 5.84, 11.2], [7.83, 4.42, 13.54], [12.27, 7.02, 12.44], [10.08, 5.72, 14.14], [12.29, 7.0, 15.04], [7.83, 4.41, 16.02], [10.07, 5.7, 16.85], [12.29, 6.98, 17.75], [7.84, 4.4, 18.68], [10.07, 5.69, 19.56], [12.3, 6.97, 20.46], [7.84, 4.39, 21.36], [10.07, 5.67, 22.27], [12.3, 6.95, 23.17], [7.85, 4.38, 24.05], [10.08, 5.66, 24.98], [3.33, 1.94, 11.21], [7.78, 4.51, 11.21]], "top_of_the_easiest_route_A": [[3.34, 1.93, 0.01], [1.06, 0.78, 1.22], [5.52, 3.34, 1.92], [5.62, 3.09, 25.91], [1.17, 0.51, 26.6], [5.57, 5.79, 0.01], [3.29, 4.64, 1.22], [7.74, 7.2, 1.92], [7.85, 6.95, 25.91], [3.4, 4.37, 26.6], [7.8, 1.93, 0.01], [5.51, 0.78, 1.22], [9.97, 3.34, 1.92], [10.08, 3.09, 25.91], [5.63, 0.51, 26.6], [10.03, 5.79, 0.01], [7.74, 4.64, 1.22], [12.2, 7.2, 1.92], [12.31, 6.95, 25.91], [7.85, 4.37, 26.6], [3.28, 2.06, 2.83], [1.06, 0.76, 3.77], [5.51, 3.33, 4.66], [3.28, 2.04, 5.55], [1.07, 0.76, 6.48], [5.5, 3.29, 7.34], [3.32, 2.05, 8.28], [1.06, 0.74, 9.23], [5.54, 3.32, 9.96], [1.15, 0.62, 13.2], [5.62, 3.17, 12.44], [3.42, 1.87, 14.13], [5.6, 3.11, 15.06], [1.16, 0.58, 15.94], [3.39, 1.84, 16.85], [5.61, 3.12, 17.75], [1.16, 0.55, 18.66], [3.39, 1.83, 19.56], [5.62, 3.11, 20.46], [1.17, 0.54, 21.35], [3.4, 1.82, 22.27], [5.62, 3.1, 23.17], [1.17, 0.53, 24.05], [3.4, 1.8, 24.98], [5.51, 5.92, 2.84], [3.29, 4.62, 3.77], [7.74, 7.2, 4.65], [5.51, 5.91, 5.55], [3.28, 4.62, 6.48], [7.75, 7.19, 7.36], [5.5, 5.91, 8.27], [3.35, 4.58, 9.14], [7.68, 7.28, 9.95], [5.6, 5.75, 11.22], [3.45, 4.43, 13.28], [7.75, 7.15, 12.49], [5.6, 5.74, 14.16], [7.84, 7.01, 15.06], [3.38, 4.43, 15.93], [5.61, 5.7, 16.85], [7.85, 7.0, 17.76], [3.39, 4.41, 18.66], [5.62, 5.69, 19.56], [7.85, 6.97, 20.46], [3.39, 4.39, 21.36], [5.62, 5.67, 22.27], [7.85, 6.96, 23.17], [3.4, 4.39, 24.05], [5.63, 5.66, 24.98], [7.74, 2.06, 2.84], [5.52, 0.76, 3.77], [9.98, 3.33, 4.65], [7.74, 2.04, 5.55], [5.52, 0.73, 6.49], [9.97, 3.32, 7.35], [7.74, 2.01, 8.26], [5.53, 0.75, 9.26], [10.01, 3.23, 9.92], [7.79, 2.04, 11.2], [5.63, 0.59, 13.12], [10.08, 3.12, 12.47], [7.84, 1.84, 14.14], [10.07, 3.15, 15.06], [5.62, 0.55, 15.91], [7.84, 1.84, 16.85], [10.08, 3.13, 17.76], [5.62, 0.55, 18.65], [7.85, 1.83, 19.56], [10.08, 3.11, 20.46], [5.62, 0.53, 21.36], [7.85, 1.82, 22.27], [10.08, 3.1, 23.17], [5.62, 0.53, 24.05], [7.86, 1.8, 24.98], [9.97, 5.92, 2.84], [7.75, 4.62, 3.77], [12.2, 7.2, 4.66], [9.97, 5.9, 5.57], [7.75, 4.62, 6.42], [12.2, 7.19, 7.37], [9.98, 5.9, 8.4], [7.68, 4.57, 8.98], [12.27, 7.24, 9.95], [8.53, 5.1, 11.21], [7.77, 4.4, 13.42], [12.41, 7.11, 12.46], [10.07, 5.74, 14.02], [12.29, 7.02, 15.04], [7.85, 4.43, 15.99], [10.07, 5.71, 16.83], [12.3, 6.99, 17.75], [7.85, 4.41, 18.66], [10.08, 5.69, 19.55], [12.3, 6.97, 20.46], [7.85, 4.39, 21.36], [10.08, 5.67, 22.27], [12.31, 6.96, 23.17], [7.85, 4.39, 24.05], [10.08, 5.66, 24.98], [3.37, 2.04, 11.2], [6.52, -2.31, 11.25]]}, "run_times": ["search for forms and paths on the learned potential PET-MAD, 31 runs (119 to 129 atoms): 2 to 3,545 s each on 8 vCPUs (AMD EPYC, Intel Xeon).", "search for forms and paths on the learned potential PET-MAD, 2 runs (119 to 121 atoms): 1,952 to 3,190 s each on 16 vCPUs (AMD EPYC).", "force constants on the learned potential PET-MAD, from which DFT's optimiser starts, 24 runs (119 to 121 atoms): 26 to 183 s each on 8 vCPUs (AMD EPYC, Intel Xeon).", "r²SCAN relaxations of forms, paths and saddles in the DFT code, 29 runs (119 to 121 atoms): 12 to 254 s each on one H100.", "r²SCAN single point, with a search for lower electronic states, in the DFT code, 25 runs (119 to 128 atoms): 32 to 57 s each on one H100.", "PBEsol stresses of the perfect crystal, for its lattice, in the DFT code (1 atoms): 5 s on 16 vCPUs (AMD EPYC).", "PBEsol single point, with a search for lower electronic states, in the DFT code, 12 runs (119 to 128 atoms): 19 to 42 s each on one H100.", "RPBE stresses of the perfect crystal, for its lattice, in the DFT code (1 atoms): 4 s on 16 vCPUs (AMD EPYC).", "RPBE single point, with a search for lower electronic states, in the DFT code, 12 runs (119 to 128 atoms): 17 to 40 s each on one H100.", "r²SCAN single point, with a search for lower electronic states, in the DFT code, 2 runs (120 to 128 atoms): 265 to 537 s each on 16 vCPUs (AMD EPYC).", "PBEsol single point, with a search for lower electronic states, in the DFT code, 2 runs (120 to 128 atoms): 143 to 201 s each on 16 vCPUs (AMD EPYC).", "RPBE single point, with a search for lower electronic states, in the DFT code, 2 runs (120 to 128 atoms): 108 to 193 s each on 16 vCPUs (AMD EPYC).", "r²SCAN relaxations of forms, paths and saddles in the DFT code, 7 runs (127 to 128 atoms): 425 to 1,130 s each on 8 vCPUs (AMD EPYC 9755)."]}